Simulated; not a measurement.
{"material": "Cmcm BaPdS₂(110) on P2₁/m PbTi₃O₇(001)", "family": "junctions of semiconductors and insulators", "design": {"substrate": "PbTi3O7", "film": "BaPdS2", "fit": 1}, "method": "One abrupt interface between two stoichiometric slabs in vacuum, at 0 K, with the film strained to the substrate. Indices are on the axes of each space group's standard setting. Each crystal was relaxed beforehand in r²SCAN+rVV10 in VASP. The learned potential PET-MAD ranked its faces and endings, and with D3 chose the arrangement, and but for magnetic metals and some other magnets set the film's thinning and inner displacements and each slab's far face, which DFT holds as they are. r²SCAN+rVV10 in our DFT code (PAW, 480 eV, dipole correction) relaxed up to 6 Å on each side of the interface, and the same atoms of each slab alone, for up to three pairs of endings. The values are those of the pair with the highest work of separation less the cost of its two cuts, which is the potential's less what the bare slabs gain in DFT. Band edges are those of the unstrained bulk crystals in HSE06, plus any spin–orbit shift from r²SCAN in VASP, lined up by the atoms' potentials in each slab's middle, and followed to the interface along any field there.", "check_against_measurements": {"summary": "The valence offsets were compared with published measurements on 103 pairs, whatever face was measured, and the conduction offsets on 40, many of them derived from measured gaps. They were 0.91 and 0.93 eV off (root mean square). Half of the valence offsets were within 0.38 eV, but 19 missed by over 1 eV, and the worst by 3.9 eV. Sorted afterwards, those with a face that is said to be made neutral by a partly filled plane, or with a warning of a field, did no better than predicting no change, and those with a gap of over 6 eV were about 1.2 eV off. The work and the dipole are unchecked. About a fifth of the library was added after this comparison: most of its magnets, ordered alloys and semimetals, every crystal of over 24 atoms, and those with Pr, Nd or a noble gas.", "properties": {"valence offset": {"bar": "missed, with a mean error in a change of 0.92 eV, against a bar of 0.35 and 1.76 for predicting no change", "least_change_taken_as_resolved": "0.95 eV"}, "conduction offset": {"bar": "missed, with a mean error in a change of 0.70 eV, against a bar of 0.35 and 1.42 for predicting no change", "least_change_taken_as_resolved": "0.95 eV"}}}, "warnings": ["Nothing tests how far the two crystals would react in time, or whether this interface could be grown. Other faces, endings or oxygen contents can give very different values."], "substrate": {"formula": "PbTi3O7", "space_group": "P2_1/m", "lattice_lengths_A": [6.585, 3.808, 10.722], "face": "(001)", "cells_in_the_ending": 1, "outer_planes_before_relaxing": "O, TiO at 0.8 Å, O at 1.0 Å, Ti at 1.6 Å", "on_the_relaxed_bare_face": "each element's outermost atom lies at a depth of 0.0 Å for O, 0.7 Å for Ti and 5.8 Å for Pb", "hse06_gap_eV": 3.29, "r2scan_rvv10_gap_without_spin_orbit_coupling_eV": 2.32, "spin_orbit_coupling_included": true, "bare_ionisation_energy_eV": 7.19, "bare_electron_affinity_eV": 3.9}, "film": {"formula": "BaPdS2", "space_group": "Cmcm", "lattice_lengths_A": [6.777, 10.667, 5.605], "face": "(110)", "cells_in_the_ending": 1, "outer_planes_before_relaxing": "BaS, S at 1.2 Å, Pd₂ at 2.0 Å, S at 2.8 Å", "on_the_relaxed_bare_face": "each element's outermost atom lies at a depth of 0.0 Å for S, 0.3 Å for Ba and 1.8 Å for Pd", "note": "The lattice lengths are the unstrained crystal's, and the bare levels the strained film's.", "hse06_gap_eV": 1.2, "r2scan_rvv10_gap_without_spin_orbit_coupling_eV": 0.33, "spin_orbit_coupling_included": true, "bare_ionisation_energy_eV": 4.26, "bare_electron_affinity_eV": 3.06}, "fit": "2 cells of BaPdS₂(110) on 3 of PbTi₃O₇(001), with [1-10] along [100], in 75.2 Å² and 196 atoms; the film is strained by +4.2% and +1.9% in the plane and −1.8% along its normal", "values": {"valence_offset_eV": 1.5, "conduction_offset_eV": -0.58, "work_of_separation_J_per_m2": 0.93, "shortest_distance_across_A": 2.44, "interface_dipole_eV": -1.42, "alignment": "straddling (type I), with the lower conduction edge in BaPdS₂ and the higher valence edge in BaPdS₂"}, "standard_errors": {"work_of_separation_J_per_m2": 0.01, "valence_offset_eV": 0.01, "conduction_offset_eV": 0.01, "interface_dipole_eV": 0.56, "shortest_distance_across_A": 0.06}, "definitions": {"valence_offset_eV": "The film's valence edge less the substrate's.", "conduction_offset_eV": "The film's conduction edge less the substrate's.", "work_of_separation_J_per_m2": "The energy to part the interface into two relaxed slabs, with the film still strained.", "shortest_distance_across_A": "The shortest distance between an atom of the substrate and one of the film.", "interface_dipole_eV": "How far joining raises the film's levels against the substrate's, from where a common vacuum level puts them.", "standard_errors": "Rough allowances for tied endings, a field in a slab, charge in r²SCAN's bands or a semimetal's gap on the k-mesh. They aren't statistical, and leave out the method's own error."}, "search": ["the learned potential PET-MAD, with D3's dispersion, relaxed 32 placings of 2 pairs of endings, and has a work of separation of 0.98 J/m² for this one", "PbTi₃O₇ ends, before relaxing and in one cell of its face, in O, TiO at 0.8 Å, O at 1.0 Å, Ti at 1.6 Å", "BaPdS₂ ends, before relaxing and in one cell of its face, in BaS, S at 1.2 Å, Pd₂ at 2.0 Å, S at 2.8 Å"], "other_endings": ["in the same DFT with PbTi₃O₇ ending in PbO, TiO at 0.9 Å, O at 1.3 Å, O₂ at 2.5 Å, which ranks 0.02 J/m² behind: valence offset +1.51 eV, conduction offset −0.57 eV, dipole −0.31 eV and work of separation 0.91 J/m², with a bare ionisation energy of 6.09 eV for PbTi₃O₇ and Ba–O nearest across (its joined cell's furthest atom, of O, moved 2.09 Å; less sure, for a rearranged joined cell and the start of a reaction or of mixing)", "another pair of endings ties with the first, in this ranking or in the potential's alone, so its values could have come first"], "bonding": "shortest distance across 2.44 Å (S–Ti, the film's atom first); contacts within 1.17 times their covalent radii and 0.7 Å of both atoms' shortest: S–Ti 2.7 per nm² at 2.44–2.51 Å, Ba–O 6.6 per nm² at 2.55–3.18 Å", "structure": {"cell_A": [[0.0, 6.585, 0.0], [-11.424, 0.0, 0.0], [0.0, 0.0, 56.0]], "symbols": "O Pb Ti O O O O Ti Pb O O Ti O O Ti O O Ti O O Ti O O Pb Ti O O O O Ti Pb O O Ti O O Ti O O Ti O O Ti O O Pb Ti O O O O Ti Pb O O Ti O O Ti O O Ti O O Ti O O Pb Ti O O O O Ti Pb O O Ti O O Ti O O Ti O O Ti O O Pb Ti O O O O Ti Pb O O Ti O O Ti O O Ti O O Ti O O Pb Ti O O O O Ti Pb O O Ti O O Ti O O Ti O O Ti O Ba S S Pd Pd S S Ba Ba S S Pd Pd S S Ba Ba S S Pd Pd S S Ba Ba S S Pd Pd S S Ba Ba S S Pd Pd S S Ba Ba S S Pd Pd S S Ba Ba S S Pd Pd S S Ba Ba S S Pd Pd S S Ba", "substrate_atoms": 132, "positions_from_the_learned_potential_A": [[-4.76, 1.17, 6.7], [-6.67, 2.67, 6.96], [-4.76, 6.39, 7.91], [-6.67, 6.57, 8.2], [-4.76, 4.56, 7.86], [-6.67, 2.52, 9.27], [-4.76, 0.56, 9.73], [-6.67, 0.78, 9.99], [-4.76, 3.82, 10.11], [-6.67, 5.47, 10.72], [-6.67, 1.13, 11.89], [-6.66, 5.73, 12.51], [-6.66, 3.81, 12.8], [-4.76, 5.81, 12.91], [-6.66, 2.18, 13.48], [-4.76, 1.92, 13.94], [-6.66, 0.09, 14.39], [-4.76, 6.42, 14.85], [-6.66, 2.79, 15.41], [-4.76, 4.78, 15.53], [-4.76, 2.87, 15.82], [-4.76, 0.89, 16.44], [-4.76, 3.15, 17.61], [-6.66, 4.88, 17.87], [-4.76, 1.28, 18.4], [-6.66, 1.48, 18.68], [-4.76, 6.07, 18.88], [-6.66, 4.05, 20.05], [-4.76, 2.05, 20.25], [-6.66, 2.26, 20.54], [-4.76, 5.24, 21.07], [-6.66, 0.38, 21.32], [-6.67, 2.64, 22.52], [-6.66, 0.65, 23.11], [-6.67, 5.33, 23.43], [-4.75, 0.69, 23.5], [-6.67, 3.71, 24.09], [-4.77, 3.53, 24.55], [-6.66, 1.53, 24.97], [-4.78, 1.17, 25.44], [-6.66, 4.26, 26.11], [-4.72, 6.21, 26.33], [-4.79, 4.22, 26.46], [-4.8, 2.35, 26.86], [-0.95, 1.17, 6.7], [-2.86, 2.67, 6.96], [-0.96, 6.39, 7.91], [-2.86, 6.57, 8.2], [-0.95, 4.56, 7.86], [-2.86, 2.52, 9.27], [-0.96, 0.56, 9.73], [-2.86, 0.78, 9.99], [-0.95, 3.82, 10.11], [-2.86, 5.47, 10.72], [-2.86, 1.13, 11.89], [-2.86, 5.73, 12.51], [-2.86, 3.81, 12.8], [-0.95, 5.81, 12.91], [-2.86, 2.18, 13.48], [-0.95, 1.92, 13.94], [-2.86, 0.09, 14.39], [-0.95, 6.42, 14.85], [-2.86, 2.79, 15.41], [-0.95, 4.78, 15.53], [-0.95, 2.87, 15.82], [-0.95, 0.89, 16.44], [-0.95, 3.15, 17.61], [-2.86, 4.88, 17.87], [-0.95, 1.28, 18.4], [-2.86, 1.48, 18.68], [-0.95, 6.07, 18.88], [-2.86, 4.05, 20.05], [-0.95, 2.05, 20.25], [-2.86, 2.26, 20.54], [-0.95, 5.24, 21.07], [-2.86, 0.38, 21.32], [-2.86, 2.62, 22.52], [-2.84, 0.65, 23.12], [-2.86, 5.32, 23.39], [-0.95, 0.68, 23.57], [-2.91, 3.7, 24.07], [-0.95, 3.51, 24.51], [-2.85, 1.51, 25.02], [-0.96, 1.19, 25.51], [-2.84, 4.24, 26.0], [-0.91, 6.22, 26.35], [-0.97, 4.2, 26.25], [-0.9, 2.48, 26.98], [-8.57, 1.17, 6.7], [-10.48, 2.67, 6.96], [-8.57, 6.39, 7.91], [-10.48, 6.57, 8.2], [-8.57, 4.56, 7.86], [-10.48, 2.52, 9.27], [-8.57, 0.56, 9.73], [-10.47, 0.78, 9.99], [-8.57, 3.82, 10.11], [-10.48, 5.47, 10.72], [-10.47, 1.13, 11.89], [-10.47, 5.73, 12.51], [-10.47, 3.81, 12.8], [-8.57, 5.81, 12.91], [-10.47, 2.18, 13.48], [-8.57, 1.92, 13.94], [-10.47, 0.09, 14.39], [-8.57, 6.42, 14.85], [-10.47, 2.79, 15.41], [-8.57, 4.78, 15.53], [-8.57, 2.87, 15.82], [-8.57, 0.89, 16.44], [-8.57, 3.15, 17.61], [-10.47, 4.88, 17.87], [-8.57, 1.28, 18.4], [-10.47, 1.48, 18.68], [-8.57, 6.07, 18.88], [-10.47, 4.05, 20.05], [-8.57, 2.05, 20.25], [-10.47, 2.26, 20.54], [-8.57, 5.24, 21.07], [-10.47, 0.38, 21.32], [-10.47, 2.61, 22.52], [-10.46, 0.65, 23.12], [-10.46, 5.31, 23.37], [-8.57, 0.71, 23.51], [-10.42, 3.7, 24.06], [-8.55, 3.51, 24.56], [-10.47, 1.51, 25.04], [-8.53, 1.21, 25.47], [-10.47, 4.25, 25.97], [-8.6, 6.24, 26.29], [-8.61, 4.24, 26.47], [-8.56, 2.41, 26.92], [-6.83, 3.26, 49.04], [-6.83, 6.38, 49.3], [-3.98, 4.47, 48.28], [-5.4, 6.25, 47.44], [-2.55, 6.24, 47.44], [-6.83, 1.39, 46.61], [-3.98, 6.18, 45.5], [-3.98, 2.94, 45.4], [-6.84, 0.06, 43.77], [-6.84, 3.36, 43.69], [-3.98, 1.64, 42.57], [-5.4, 3.38, 41.8], [-2.55, 3.37, 41.79], [-6.84, 5.12, 41.02], [-3.98, 3.4, 39.9], [-3.98, 0.11, 39.82], [-6.84, 3.85, 38.15], [-6.84, 0.56, 38.07], [-3.98, 5.43, 36.95], [-5.4, 0.59, 36.18], [-2.55, 0.57, 36.17], [-6.84, 2.32, 35.4], [-3.98, 0.6, 34.28], [-3.98, 3.9, 34.2], [-6.87, 1.09, 32.49], [-6.83, 4.42, 32.59], [-3.93, 2.57, 31.42], [-5.39, 4.37, 30.69], [-2.53, 4.34, 30.6], [-6.71, 6.1, 29.81], [-4.04, 4.36, 28.82], [-3.9, 0.89, 28.76], [-1.12, 3.26, 49.04], [-1.12, 6.38, 49.3], [-9.69, 4.47, 48.28], [-11.11, 6.25, 47.44], [-8.27, 6.24, 47.44], [-1.12, 1.39, 46.61], [-9.69, 6.18, 45.5], [-9.69, 2.94, 45.4], [-1.12, 0.06, 43.77], [-1.12, 3.36, 43.69], [-9.69, 1.64, 42.57], [-11.12, 3.38, 41.8], [-8.26, 3.37, 41.79], [-1.12, 5.12, 41.02], [-9.69, 3.4, 39.9], [-9.69, 0.11, 39.82], [-1.12, 3.85, 38.15], [-1.12, 0.56, 38.07], [-9.69, 5.43, 36.95], [-11.12, 0.59, 36.18], [-8.26, 0.57, 36.17], [-1.12, 2.32, 35.4], [-9.69, 0.6, 34.28], [-9.69, 3.9, 34.2], [-1.11, 1.03, 32.55], [-1.07, 4.35, 32.45], [-9.67, 2.65, 31.26], [-11.09, 4.43, 30.54], [-8.2, 4.48, 30.62], [-1.18, 6.09, 29.78], [-9.56, 4.7, 28.77], [-10.25, 1.22, 28.46]], "relaxed_positions_A": [[-4.76, 1.17, 6.7], [-6.67, 2.67, 6.96], [-4.76, 6.39, 7.91], [-6.67, 6.57, 8.2], [-4.76, 4.56, 7.86], [-6.67, 2.52, 9.27], [-4.76, 0.56, 9.73], [-6.67, 0.78, 9.99], [-4.76, 3.82, 10.11], [-6.67, 5.47, 10.72], [-6.67, 1.13, 11.89], [-6.66, 5.73, 12.51], [-6.66, 3.81, 12.8], [-4.76, 5.81, 12.91], [-6.66, 2.18, 13.48], [-4.76, 1.92, 13.94], [-6.66, 0.09, 14.39], [-4.76, 6.42, 14.85], [-6.66, 2.79, 15.41], [-4.76, 4.78, 15.53], [-4.76, 2.87, 15.82], [-4.76, 0.89, 16.44], [-4.76, 3.15, 17.61], [-6.66, 4.88, 17.87], [-4.76, 1.28, 18.4], [-6.66, 1.48, 18.68], [-4.76, 6.07, 18.88], [-6.66, 4.05, 20.05], [-4.76, 2.05, 20.25], [-6.66, 2.26, 20.54], [-4.76, 5.24, 21.07], [-6.66, 0.38, 21.32], [-6.66, 2.65, 22.51], [-6.67, 0.67, 23.11], [-6.67, 5.34, 23.43], [-4.75, 0.7, 23.49], [-6.66, 3.72, 24.11], [-4.77, 3.53, 24.54], [-6.66, 1.54, 24.96], [-4.78, 1.18, 25.45], [-6.67, 4.26, 26.12], [-4.73, 6.22, 26.29], [-4.76, 4.23, 26.49], [-4.8, 2.35, 26.85], [-0.95, 1.17, 6.7], [-2.86, 2.67, 6.96], [-0.96, 6.39, 7.91], [-2.86, 6.57, 8.2], [-0.95, 4.56, 7.86], [-2.86, 2.52, 9.27], [-0.96, 0.56, 9.73], [-2.86, 0.78, 9.99], [-0.95, 3.82, 10.11], [-2.86, 5.47, 10.72], [-2.86, 1.13, 11.89], [-2.86, 5.73, 12.51], [-2.86, 3.81, 12.8], [-0.95, 5.81, 12.91], [-2.86, 2.18, 13.48], [-0.95, 1.92, 13.94], [-2.86, 0.09, 14.39], [-0.95, 6.42, 14.85], [-2.86, 2.79, 15.41], [-0.95, 4.78, 15.53], [-0.95, 2.87, 15.82], [-0.95, 0.89, 16.44], [-0.95, 3.15, 17.61], [-2.86, 4.88, 17.87], [-0.95, 1.28, 18.4], [-2.86, 1.48, 18.68], [-0.95, 6.07, 18.88], [-2.86, 4.05, 20.05], [-0.95, 2.05, 20.25], [-2.86, 2.26, 20.54], [-0.95, 5.24, 21.07], [-2.86, 0.38, 21.32], [-2.85, 2.62, 22.51], [-2.85, 0.67, 23.12], [-2.87, 5.32, 23.38], [-0.95, 0.68, 23.57], [-2.91, 3.71, 24.07], [-0.95, 3.53, 24.51], [-2.85, 1.53, 25.01], [-0.96, 1.19, 25.52], [-2.85, 4.24, 26.01], [-0.91, 6.22, 26.33], [-0.95, 4.2, 26.26], [-0.89, 2.47, 26.97], [-8.57, 1.17, 6.7], [-10.48, 2.67, 6.96], [-8.57, 6.39, 7.91], [-10.48, 6.57, 8.2], [-8.57, 4.56, 7.86], [-10.48, 2.52, 9.27], [-8.57, 0.56, 9.73], [-10.47, 0.78, 9.99], [-8.57, 3.82, 10.11], [-10.48, 5.47, 10.72], [-10.47, 1.13, 11.89], [-10.47, 5.73, 12.51], [-10.47, 3.81, 12.8], [-8.57, 5.81, 12.91], [-10.47, 2.18, 13.48], [-8.57, 1.92, 13.94], [-10.47, 0.09, 14.39], [-8.57, 6.42, 14.85], [-10.47, 2.79, 15.41], [-8.57, 4.78, 15.53], [-8.57, 2.87, 15.82], [-8.57, 0.89, 16.44], [-8.57, 3.15, 17.61], [-10.47, 4.88, 17.87], [-8.57, 1.28, 18.4], [-10.47, 1.48, 18.68], [-8.57, 6.07, 18.88], [-10.47, 4.05, 20.05], [-8.57, 2.05, 20.25], [-10.47, 2.26, 20.54], [-8.57, 5.24, 21.07], [-10.47, 0.38, 21.32], [-10.48, 2.62, 22.5], [-10.47, 0.66, 23.13], [-10.45, 5.32, 23.37], [-8.57, 0.72, 23.51], [-10.41, 3.71, 24.07], [-8.55, 3.52, 24.56], [-10.48, 1.54, 25.02], [-8.53, 1.22, 25.47], [-10.47, 4.26, 25.97], [-8.6, 6.24, 26.26], [-8.59, 4.25, 26.49], [-8.57, 2.41, 26.91], [-6.85, 3.26, 49.07], [-6.85, 6.38, 49.32], [-3.99, 4.47, 48.3], [-5.41, 6.25, 47.47], [-2.57, 6.24, 47.46], [-6.85, 1.39, 46.64], [-3.99, 6.18, 45.52], [-4.0, 2.94, 45.43], [-6.85, 0.06, 43.8], [-6.85, 3.36, 43.72], [-4.0, 1.64, 42.6], [-5.42, 3.38, 41.82], [-2.57, 3.37, 41.82], [-6.85, 5.11, 41.04], [-4.0, 3.4, 39.93], [-4.0, 0.11, 39.84], [-6.85, 3.84, 38.18], [-6.85, 0.56, 38.1], [-4.0, 5.42, 36.98], [-5.42, 0.58, 36.21], [-2.57, 0.57, 36.2], [-6.85, 2.32, 35.43], [-4.0, 0.6, 34.31], [-4.0, 3.9, 34.22], [-6.89, 1.07, 32.54], [-6.85, 4.4, 32.57], [-3.94, 2.61, 31.42], [-5.41, 4.39, 30.67], [-2.54, 4.34, 30.6], [-6.75, 6.12, 29.81], [-4.05, 4.42, 28.82], [-3.96, 0.93, 28.8], [-1.14, 3.26, 49.07], [-1.14, 6.38, 49.32], [-9.7, 4.47, 48.3], [-11.13, 6.25, 47.47], [-8.28, 6.24, 47.46], [-1.14, 1.39, 46.64], [-9.7, 6.18, 45.52], [-9.71, 2.94, 45.43], [-1.14, 0.06, 43.8], [-1.14, 3.36, 43.72], [-9.71, 1.64, 42.6], [-11.13, 3.38, 41.82], [-8.28, 3.37, 41.82], [-1.14, 5.11, 41.04], [-9.71, 3.4, 39.93], [-9.71, 0.11, 39.84], [-1.14, 3.84, 38.18], [-1.14, 0.56, 38.1], [-9.71, 5.42, 36.98], [-11.13, 0.58, 36.21], [-8.28, 0.57, 36.2], [-1.14, 2.32, 35.43], [-9.71, 0.6, 34.31], [-9.71, 3.9, 34.22], [-1.12, 1.02, 32.59], [-1.08, 4.33, 32.43], [-9.69, 2.67, 31.29], [-11.11, 4.42, 30.54], [-8.22, 4.48, 30.62], [-1.18, 6.09, 29.77], [-9.57, 4.7, 28.76], [-10.21, 1.22, 28.53]], "largest_force_eV_per_A": 0.019}, "notes_on_the_results": {"warnings": ["In the slab of BaPdS₂, the elements' potentials have shifted from the bulk's by amounts that differ by 0.26 eV, and their mean places its edges."]}, "run_times": ["structure search with the learned potential PET-MAD and D3 (196 atoms): 310 s on 16 vCPUs (Intel Xeon).", "r²SCAN+rVV10 potentials and edges of a bulk crystal in our DFT code, 2 runs (8 to 22 atoms): 9 to 18 s each on 16 vCPUs (AMD EPYC, Intel Xeon).", "HSE06 band edges of a bulk crystal in our DFT code (22 atoms): 10 s on 60 vCPUs (AMD EPYC).", "HSE06 band edges of a bulk crystal in our DFT code (8 atoms): 12 s on 16 vCPUs (AMD EPYC).", "r²SCAN+rVV10 relaxation of a slab in our DFT code, 5 runs (64 to 196 atoms): 134 to 2,118 s each on 16 vCPUs (AMD EPYC, Intel Xeon).", "r²SCAN+rVV10 single point of a slab in our DFT code, 5 runs (64 to 196 atoms): 36 to 362 s each on 16 vCPUs (AMD EPYC, Intel Xeon)."]}